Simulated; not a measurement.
{"material": "Pm-3m NiAl(110) on I-42d ZnSnSb₂(110)", "family": "metals on semiconductors and insulators", "design": {"substrate": "ZnSnSb2", "film": "NiAl", "fit": 1}, "method": "One abrupt interface between two stoichiometric slabs in vacuum, at 0 K, with the film strained to the substrate. Indices are on the axes of each space group's standard setting. Each crystal was relaxed beforehand in r²SCAN+rVV10 in VASP. The learned potential PET-MAD ranked its faces and endings, and with D3 chose the arrangement, and but for magnetic metals and some other magnets set the film's thinning and inner displacements and each slab's far face, which DFT holds as they are. r²SCAN+rVV10 in our DFT code (PAW, 480 eV, dipole correction) relaxed up to 6 Å on each side of the interface, and the same atoms of each slab alone, for up to three pairs of endings. The values are those of the pair with the highest work of separation less the cost of its two cuts, which is the potential's less what the bare slabs gain in DFT. Band edges are those of the unstrained bulk crystals in HSE06, plus any spin–orbit shift from r²SCAN in VASP, lined up by the atoms' potentials in each slab's middle, and followed to the interface along any field there.", "check_against_measurements": {"summary": "The barriers were compared with published measurements on 249 pairs, whatever face was measured and with a pair's two barriers related by its measured gap, and were 0.45 eV off for electrons and 0.53 for holes (root mean square), with the largest misses on wide gaps. Their differences between two substrates under one metal beat predicting none, though for electrons only narrowly without the gaps of over 5 eV, but those between two metals on one substrate didn't: they were 0.44 eV off against 0.38, though 70% of those measured at 0.2 eV or more had the right sign. The works were compared with those of 62 pairs, mostly from liquid drops on ceramics or glass and then raised by 28% (the median by which the solid metals' calculated surface energies exceed their liquids' measured surface tensions), and were 0.76 J/m² too high on average, most of all on nitrides, SiC and diamond, and their differences were worse than predicting none (1.04 against 0.54 J/m²). The dipole is unchecked. Where two metals' barriers were calculated to differ by 0.65 eV or more, the measured difference was typically a third of that, so a ranking of metals is the calculation's, and may not hold in real contacts. The 25 electron barriers that were calculated at 0.6 eV or less, with 1.5 eV or more for holes, were 0.5 eV too low on average. About a fifth of the library was added after this comparison: most of its magnets, ordered alloys and semimetals, every crystal of over 24 atoms, and those with Pr, Nd or a noble gas. Eleven electron barriers with those metals, seven of them Cr's, were then 0.77 eV off, or 0.43 without Cr on BN, which was 2.2 eV too low. Three more were stopped unfinished.", "properties": {"electron barrier": {"bar": "missed, with an error in a change of substrate of 0.63 eV, against a bar of 0.40 and 1.31 for predicting no change", "least_change_taken_as_resolved": "0.65 eV"}, "hole barrier": {"bar": "missed, with an error in a change of substrate of 0.80 eV, against a bar of 0.40 and 1.71 for predicting no change", "least_change_taken_as_resolved": "0.8 eV"}}, "failed": {"a barrier's change between two metals on one substrate": "an error of 0.44 eV, against a bar of 0.40 and 0.38 for predicting no change", "work of separation": "an error in a change of 1.04 J/m², against a bar of 0.45 and 0.54 for predicting no change"}}, "known_limit": "Against measurements of liquid metals on crystals with a gap, this method's works of separation did worse than predicting no change. They are those of ideal, clean faces, and can be many times the measured ones, above all on diamond, SiC and nitrides. Our DFT code often warns that a k-mesh, which is shifted off Γ, lacks the crystal's symmetry. For 107 bulk crystals with that warning, the HSE06 gaps were within 0.1 eV of VASP's. Its effect on the slabs is untested.", "warnings": ["Nothing tests how far the two crystals would react in time, or whether this interface could be grown. Other faces, endings or oxygen contents can give very different values."], "caution": "Some of these results are doubtful; see the notes after them.", "substrate": {"formula": "ZnSnSb2", "space_group": "I-42d", "lattice_lengths_A": [6.287, 6.287, 12.616], "face": "(110)", "cells_in_the_ending": 1, "outer_planes_before_relaxing": "ZnSnSb₂, ZnSnSb₂ at 2.3 Å", "on_the_relaxed_bare_face": "each element's outermost atom lies at a depth of 0.0 Å for Sb, 0.8 Å for Sn and 0.9 Å for Zn", "hse06_gap_eV": 0.36, "r2scan_rvv10_gap_without_spin_orbit_coupling_eV": 0.23, "spin_orbit_coupling_included": true, "bare_ionisation_energy_eV": 4.6, "bare_electron_affinity_eV": 4.24}, "film": {"formula": "NiAl", "space_group": "Pm-3m", "lattice_lengths_A": [2.857, 2.857, 2.857], "face": "(110)", "cells_in_the_ending": 1, "outer_planes_before_relaxing": "NiAl, NiAl at 2.0 Å", "on_the_relaxed_bare_face": "each element's outermost atom lies at a depth of 0.0 Å for Al and 0.1 Å for Ni", "note": "The lattice lengths are the unstrained crystal's, and the bare levels the strained film's.", "bare_work_function_eV": 4.92}, "fit": "9 cells of NiAl(110) on 2 of ZnSnSb₂(110), with [2-21] along [1-10], in 112.2 Å² and 188 atoms; the film is strained by +4.1% and +3.7% in the plane and −1.9% along its normal", "values": {"electron_barrier_eV": 0.23, "hole_barrier_eV": 0.13, "work_of_separation_J_per_m2": 1.58, "shortest_distance_across_A": 2.47, "interface_dipole_eV": 0.45}, "standard_errors": {}, "definitions": {"electron_barrier_eV": "The substrate's conduction edge less the Fermi level.", "hole_barrier_eV": "The Fermi level less the substrate's valence edge.", "work_of_separation_J_per_m2": "The energy to part the interface into two relaxed slabs, with the film still strained.", "shortest_distance_across_A": "The shortest distance between an atom of the substrate and one of the film.", "interface_dipole_eV": "How far joining raises the film's levels against the substrate's, from where a common vacuum level puts them."}, "search": ["the learned potential PET-MAD, with D3's dispersion, relaxed 32 placings, and has a work of separation of 1.54 J/m² for this one", "ZnSnSb₂ ends, before relaxing and in one cell of its face, in ZnSnSb₂, ZnSnSb₂ at 2.3 Å", "NiAl ends, before relaxing and in one cell of its face, in NiAl, NiAl at 2.0 Å"], "other_endings": [], "bonding": "shortest distance across 2.47 Å (Ni–Zn, the film's atom first); contacts within 1.17 times their covalent radii and 0.7 Å of both atoms' shortest: Ni–Zn 2.7 per nm² at 2.47–2.74 Å, Ni–Sn 3.6 per nm² at 2.53–2.70 Å, Al–Zn 2.7 per nm² at 2.57–2.78 Å, Ni–Sb 6.2 per nm² at 2.57–2.97 Å, Al–Sb 4.5 per nm² at 2.69–2.90 Å, Al–Sn 1.8 per nm² at 2.94 Å", "structure": {"cell_A": [[5.122, 7.268, 0.0], [-10.312, 7.268, 0.0], [0.0, 0.0, 46.08]], "symbols": "Sb Zn Sn Sb Sb Zn Sn Sb Sb Zn Sn Sb Sb Zn Sn Sb Sb Zn Sn Sb Sb Zn Sn Sb Sb Zn Sn Sb Sb Zn Sn Sb Sb Zn Sn Sb Sb Zn Sn Sb Sb Zn Sn Sb Sb Zn Sn Sb Sb Zn Sn Sb Sb Zn Sn Sb Sb Zn Sn Sb Sb Zn Sn Sb Sb Zn Sn Sb Sb Zn Sn Sb Sb Zn Sn Sb Sb Zn Sn Sb Ni Al Ni Al Ni Al Ni Al Ni Al Ni Al Ni Al Ni Al Ni Al Ni Al Ni Al Ni Al Ni Al Ni Al Ni Al Ni Al Ni Al Ni Al Ni Al Ni Al Ni Al Ni Al Ni Al Ni Al Ni Al Ni Al Ni Al Ni Al Ni Al Ni Al Ni Al Ni Al Ni Al Ni Al Ni Al Ni Al Ni Al Ni Al Ni Al Ni Al Ni Al Ni Al Ni Al Ni Al Ni Al Ni Al Ni Al Ni Al Ni Al Ni Al Ni Al Ni Al Ni Al Ni Al", "substrate_atoms": 80, "positions_from_the_learned_potential_A": [[-6.65, 10.03, 6.98], [0.83, 7.48, 7.74], [-1.62, 3.93, 7.73], [-1.46, 6.55, 6.94], [2.65, 6.46, 9.33], [-5.11, 14.47, 9.29], [2.55, 3.64, 9.42], [-0.06, 2.57, 9.59], [-1.38, 6.27, 11.52], [-1.3, 3.63, 11.66], [-6.45, 7.27, 11.66], [-6.39, 10.09, 11.77], [0.06, 2.82, 13.76], [2.56, 3.63, 13.88], [0.0, 0.0, 13.88], [2.48, 6.26, 14.0], [-6.53, 9.9, 15.98], [1.26, 7.27, 16.1], [-1.3, 3.63, 16.1], [-1.24, 6.46, 16.22], [2.62, 6.46, 18.2], [0.0, 0.0, 18.32], [2.56, 3.63, 18.32], [-0.08, 2.63, 18.44], [-1.37, 6.26, 20.43], [-1.3, 3.63, 20.55], [-6.45, 7.27, 20.55], [-6.39, 10.09, 20.67], [0.14, 2.79, 22.55], [2.55, 3.76, 22.7], [-10.23, 7.25, 22.82], [2.51, 6.36, 22.91], [-6.4, 9.9, 24.6], [-6.49, 7.3, 24.9], [-1.49, 3.53, 24.7], [-1.27, 6.39, 25.01], [2.13, 5.92, 27.11], [4.84, 7.0, 27.28], [-7.55, 10.3, 27.08], [-0.12, 2.43, 26.93], [1.07, 10.03, 6.98], [-6.89, 7.48, 7.74], [-4.22, 11.2, 7.73], [-9.18, 6.55, 6.94], [-5.07, 6.46, 9.33], [-2.51, 7.2, 9.29], [-5.17, 3.64, 9.42], [-2.65, 9.84, 9.59], [-3.98, 13.54, 11.52], [-3.89, 10.9, 11.66], [1.26, 7.27, 11.66], [-3.8, 2.82, 11.77], [-2.54, 10.09, 13.76], [-0.03, 10.9, 13.88], [-2.6, 7.27, 13.88], [-5.23, 6.26, 14.0], [1.19, 9.9, 15.98], [-6.45, 7.27, 16.1], [-3.89, 10.9, 16.1], [-8.95, 6.46, 16.22], [-5.1, 6.46, 18.2], [-2.6, 7.27, 18.32], [-0.03, 10.9, 18.32], [-2.67, 9.9, 18.44], [-3.97, 13.53, 20.43], [-3.89, 10.9, 20.55], [1.26, 7.27, 20.55], [-3.8, 2.82, 20.67], [-2.54, 10.11, 22.64], [-0.02, 10.8, 22.81], [-2.66, 7.3, 22.72], [-5.25, 6.17, 22.88], [0.95, 9.96, 25.12], [1.21, 7.32, 24.98], [-3.78, 10.86, 25.08], [-8.99, 6.43, 25.25], [-5.18, 7.47, 27.25], [-2.2, 7.64, 27.14], [-3.47, 4.83, 27.17], [-1.74, 10.3, 27.14], [2.52, 7.58, 39.03], [-0.06, 7.58, 39.14], [0.81, 6.37, 37.11], [1.65, 8.79, 37.16], [2.51, 7.57, 35.18], [-0.06, 7.57, 35.17], [0.77, 6.37, 33.21], [1.65, 8.78, 33.22], [2.51, 7.62, 31.24], [-0.09, 7.57, 31.2], [0.84, 6.34, 29.3], [1.61, 8.76, 29.25], [0.79, 10.0, 39.03], [-1.78, 10.0, 39.14], [-0.92, 8.79, 37.11], [-5.19, 3.94, 37.16], [0.79, 9.99, 35.18], [-1.78, 9.99, 35.17], [-0.92, 8.78, 33.19], [-5.2, 3.94, 33.2], [0.78, 9.95, 31.28], [-1.8, 9.96, 31.22], [-1.05, 8.67, 29.19], [-5.22, 3.83, 29.33], [-0.91, 5.16, 39.03], [-3.48, 5.15, 39.14], [-2.62, 3.94, 37.11], [-1.77, 6.36, 37.16], [-0.91, 5.15, 35.18], [-3.48, 5.15, 35.17], [-2.61, 3.94, 33.22], [-1.79, 6.38, 33.18], [-0.89, 5.12, 31.24], [-3.48, 5.12, 31.28], [-2.68, 3.87, 29.37], [-1.72, 6.27, 29.29], [-6.05, 5.16, 39.03], [-3.5, 12.42, 39.14], [-2.64, 11.21, 37.11], [-6.92, 6.36, 37.16], [-6.06, 5.15, 35.18], [-3.51, 12.42, 35.17], [-2.63, 11.19, 33.21], [-6.91, 6.35, 33.2], [-6.07, 5.15, 31.2], [-3.5, 12.41, 31.27], [-2.68, 11.23, 29.32], [-6.95, 6.34, 29.21], [-2.63, 7.58, 39.03], [-5.2, 7.58, 39.14], [-4.34, 6.37, 37.11], [-3.49, 8.79, 37.16], [-2.64, 7.57, 35.18], [-5.21, 7.57, 35.17], [-4.35, 6.37, 33.19], [-3.5, 8.77, 33.19], [-2.72, 7.57, 31.16], [-5.24, 7.58, 31.15], [-4.33, 6.13, 29.3], [-3.59, 8.85, 29.2], [-7.77, 7.58, 39.03], [-0.04, 0.31, 39.14], [-4.36, 13.63, 37.11], [-8.64, 8.79, 37.16], [-7.78, 7.57, 35.18], [-0.04, 0.3, 35.17], [-4.38, 13.63, 33.21], [-8.64, 8.79, 33.2], [-7.74, 7.56, 31.23], [-0.03, 0.35, 31.27], [-4.32, 13.65, 29.39], [-8.65, 8.74, 29.33], [-4.35, 10.0, 39.03], [-6.93, 10.0, 39.14], [-6.06, 8.79, 37.11], [-5.22, 11.21, 37.16], [-4.36, 9.99, 35.18], [-6.93, 9.99, 35.17], [-6.07, 8.77, 33.18], [-5.21, 11.19, 33.21], [-4.37, 9.98, 31.2], [-6.92, 10.0, 31.24], [-6.2, 9.06, 29.09], [-5.17, 11.33, 29.27], [0.82, 2.73, 39.03], [-1.76, 2.73, 39.14], [-0.89, 1.52, 37.11], [-0.05, 3.94, 37.16], [0.81, 2.73, 35.18], [-1.76, 2.73, 35.17], [-0.9, 1.52, 33.22], [-0.04, 3.94, 33.22], [0.82, 2.77, 31.22], [-1.74, 2.71, 31.25], [-0.87, 1.55, 29.27], [-0.06, 3.98, 29.23], [-6.07, 12.42, 39.03], [1.66, 5.15, 39.14], [2.53, 3.94, 37.11], [3.37, 6.36, 37.16], [-6.08, 12.42, 35.18], [1.66, 5.15, 35.17], [2.53, 3.94, 33.21], [3.36, 6.38, 33.22], [-6.07, 12.43, 31.29], [1.66, 5.19, 31.27], [2.58, 4.03, 29.4], [3.46, 6.42, 29.38]], "relaxed_positions_A": [[-6.65, 10.03, 6.98], [0.83, 7.48, 7.74], [-1.62, 3.93, 7.73], [-1.46, 6.55, 6.94], [2.65, 6.46, 9.33], [-5.11, 14.47, 9.29], [2.55, 3.64, 9.42], [-0.06, 2.57, 9.59], [-1.38, 6.27, 11.52], [-1.3, 3.63, 11.66], [-6.45, 7.27, 11.66], [-6.39, 10.09, 11.77], [0.06, 2.82, 13.76], [2.56, 3.63, 13.88], [0.0, 0.0, 13.88], [2.48, 6.26, 14.0], [-6.53, 9.9, 15.98], [1.26, 7.27, 16.1], [-1.3, 3.63, 16.1], [-1.24, 6.46, 16.22], [2.62, 6.46, 18.2], [0.0, 0.0, 18.32], [2.56, 3.63, 18.32], [-0.08, 2.63, 18.44], [-1.37, 6.26, 20.43], [-1.3, 3.63, 20.55], [-6.45, 7.27, 20.55], [-6.39, 10.09, 20.67], [0.15, 2.79, 22.55], [2.56, 3.77, 22.7], [-10.23, 7.24, 22.82], [2.51, 6.35, 22.91], [-6.41, 9.87, 24.6], [-6.5, 7.28, 24.88], [-1.46, 3.57, 24.7], [-1.28, 6.43, 25.0], [2.13, 5.88, 27.12], [4.85, 7.0, 27.31], [-7.54, 10.28, 27.1], [-0.13, 2.44, 26.94], [1.07, 10.03, 6.98], [-6.89, 7.48, 7.74], [-4.22, 11.2, 7.73], [-9.18, 6.55, 6.94], [-5.07, 6.46, 9.33], [-2.51, 7.2, 9.29], [-5.17, 3.64, 9.42], [-2.65, 9.84, 9.59], [-3.98, 13.54, 11.52], [-3.89, 10.9, 11.66], [1.26, 7.27, 11.66], [-3.8, 2.82, 11.77], [-2.54, 10.09, 13.76], [-0.03, 10.9, 13.88], [-2.6, 7.27, 13.88], [-5.23, 6.26, 14.0], [1.19, 9.9, 15.98], [-6.45, 7.27, 16.1], [-3.89, 10.9, 16.1], [-8.95, 6.46, 16.22], [-5.1, 6.46, 18.2], [-2.6, 7.27, 18.32], [-0.03, 10.9, 18.32], [-2.67, 9.9, 18.44], [-3.97, 13.53, 20.43], [-3.89, 10.9, 20.55], [1.26, 7.27, 20.55], [-3.8, 2.82, 20.67], [-2.55, 10.14, 22.66], [-0.02, 10.79, 22.8], [-2.67, 7.32, 22.72], [-5.25, 6.16, 22.87], [0.99, 9.96, 25.08], [1.23, 7.32, 24.98], [-3.79, 10.84, 25.12], [-9.0, 6.43, 25.27], [-5.17, 7.48, 27.25], [-2.17, 7.67, 27.14], [-3.51, 4.84, 27.18], [-1.67, 10.32, 27.13], [2.52, 7.58, 39.04], [-0.06, 7.58, 39.15], [0.81, 6.37, 37.12], [1.65, 8.79, 37.17], [2.51, 7.57, 35.19], [-0.06, 7.57, 35.18], [0.76, 6.37, 33.24], [1.65, 8.78, 33.23], [2.5, 7.63, 31.24], [-0.09, 7.58, 31.21], [0.84, 6.34, 29.3], [1.6, 8.77, 29.27], [0.79, 10.0, 39.04], [-1.78, 10.0, 39.15], [-0.92, 8.79, 37.12], [-5.19, 3.94, 37.17], [0.79, 10.0, 35.19], [-1.78, 10.0, 35.18], [-0.92, 8.77, 33.22], [-5.2, 3.94, 33.21], [0.79, 9.96, 31.29], [-1.8, 9.96, 31.24], [-1.08, 8.7, 29.21], [-5.22, 3.84, 29.36], [-0.91, 5.16, 39.04], [-3.48, 5.16, 39.15], [-2.62, 3.94, 37.12], [-1.77, 6.36, 37.17], [-0.91, 5.15, 35.19], [-3.48, 5.15, 35.18], [-2.6, 3.95, 33.24], [-1.78, 6.37, 33.19], [-0.89, 5.13, 31.23], [-3.48, 5.12, 31.28], [-2.66, 3.88, 29.36], [-1.72, 6.28, 29.3], [-6.05, 5.16, 39.04], [-3.5, 12.42, 39.15], [-2.64, 11.21, 37.12], [-6.92, 6.36, 37.17], [-6.06, 5.15, 35.19], [-3.51, 12.42, 35.18], [-2.63, 11.19, 33.23], [-6.92, 6.35, 33.21], [-6.08, 5.14, 31.21], [-3.49, 12.39, 31.28], [-2.66, 11.2, 29.33], [-6.95, 6.34, 29.22], [-2.63, 7.58, 39.04], [-5.2, 7.58, 39.15], [-4.34, 6.37, 37.12], [-3.49, 8.79, 37.17], [-2.64, 7.57, 35.19], [-5.21, 7.57, 35.18], [-4.36, 6.37, 33.2], [-3.5, 8.77, 33.2], [-2.71, 7.57, 31.17], [-5.24, 7.57, 31.16], [-4.33, 6.17, 29.31], [-3.6, 8.83, 29.22], [-7.77, 7.58, 39.04], [-0.04, 0.31, 39.15], [-4.36, 13.63, 37.12], [-8.64, 8.79, 37.17], [-7.78, 7.57, 35.19], [-0.04, 0.31, 35.18], [-4.39, 13.63, 33.21], [-8.64, 8.79, 33.2], [-7.75, 7.56, 31.23], [-0.04, 0.35, 31.27], [-4.32, 13.64, 29.41], [-8.67, 8.74, 29.33], [-4.35, 10.0, 39.04], [-6.93, 10.0, 39.15], [-6.06, 8.79, 37.12], [-5.22, 11.21, 37.17], [-4.36, 10.0, 35.19], [-6.93, 10.0, 35.18], [-6.06, 8.75, 33.19], [-5.21, 11.19, 33.22], [-4.39, 9.97, 31.2], [-6.92, 9.99, 31.25], [-6.2, 9.04, 29.1], [-5.16, 11.31, 29.27], [0.82, 2.73, 39.04], [-1.76, 2.73, 39.15], [-0.89, 1.52, 37.12], [-0.05, 3.94, 37.17], [0.81, 2.73, 35.19], [-1.76, 2.73, 35.18], [-0.91, 1.52, 33.23], [-0.04, 3.94, 33.22], [0.83, 2.78, 31.21], [-1.74, 2.72, 31.26], [-0.88, 1.56, 29.27], [-0.05, 3.99, 29.24], [-6.07, 12.42, 39.04], [1.66, 5.16, 39.15], [2.53, 3.94, 37.12], [3.37, 6.36, 37.17], [-6.08, 12.42, 35.19], [1.66, 5.15, 35.18], [2.53, 3.94, 33.21], [3.36, 6.38, 33.22], [-6.06, 12.42, 31.27], [1.66, 5.2, 31.28], [2.59, 4.04, 29.41], [3.46, 6.43, 29.39]], "largest_force_eV_per_A": 0.064}, "notes_on_the_results": {"warnings": ["r²SCAN all but closes ZnSnSb₂'s gap, so its edges are less sure.", "The joined cell has rearranged, moving an atom of Sn in ZnSnSb₂ by 2.0 Å, and another search could end elsewhere."]}, "run_times": ["structure search with the learned potential PET-MAD and D3 (188 atoms): 377 s on 16 vCPUs (AMD EPYC).", "r²SCAN+rVV10 potentials and edges of a bulk crystal in our DFT code (8 atoms): 10 s on 16 vCPUs (AMD EPYC).", "HSE06 band edges of a bulk crystal in our DFT code (8 atoms): 34 s on 16 vCPUs (Intel Xeon).", "r²SCAN+rVV10 relaxation of a slab in our DFT code, 3 runs (80 to 188 atoms): 80 to 476 s each on 16 vCPUs (AMD EPYC, Intel Xeon).", "r²SCAN+rVV10 single point of a slab in our DFT code (188 atoms): 574 s on 60 vCPUs (Intel Xeon).", "r²SCAN+rVV10 single point of a slab in our DFT code, 2 runs (80 to 108 atoms): 96 to 369 s each on 16 vCPUs (AMD EPYC, Intel Xeon)."]}